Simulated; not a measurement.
{"series": "Local modes of v_O–H_i in quartz-type GeO₂, by charge", "what_changes": "the charge", "about": "These values are gathered from the members' own records, and the series may have further members that aren't given here. A pair of members is compared in the methods that have both. The methods disagree on it if two put it in opposite orders, each by more than any stated margin, and it's otherwise too close to tell if one is within that margin. Signs are counted likewise. A percentage is null where the mean size is within the margin. Agreement between methods doesn't show that they're right.", "quantities": [{"quantity": "the harmonic wavenumber of the highest local vibrational mode of the defect's light atoms and their neighbours, in cm⁻¹", "methods_and_checks": ["Plane-wave PAW DFT in VASP, by finite displacements, in cells of 64 to 224 sites. Each method relaxes the defect itself, on one fixed lattice. A mode counts as local only outside the host's phonon bands, so a defect with none may still vibrate faster than one whose mode lies in a gap between them. Another method's value is for the mode that is highest in r²SCAN, though it may not be that method's own highest. It's r²SCAN's value times their ratio, which may be from a smaller cell or fewer k-points. A small v is a vacancy. For modes of H, r²SCAN passed a check against 43 measured lines, mostly stretches, in Si, Ge, III–V and II–VI compounds and oxides. Taking the anharmonic fundamental where one is given, it was 3.3% off on average and 12% at worst, and its changes between defects in one host were 15% off, with the right sign in all 61 that were over 3%. Ten of those stretches have only a harmonic value, which was 5% too high on average. With the same anharmonic shifts, HSE06 was about 4% off (mostly too high), PBEsol 6% (mostly too low) and RPBE 3%."], "members": [{"member": "-1", "note": "In r²SCAN it lies 274% above the host's phonon bands. The light atom with the largest share is H (94%), which is nearest to O at 0.97 Å. Its form may be metastable in r²SCAN.", "r²SCAN": 3681.0, "HSE06": 3762.0, "PBEsol": 3518.0, "RPBE": 3596.0}, {"member": "+1", "note": "In r²SCAN it lies 226% above the host's phonon bands. The light atom with the largest share is H (94%), which is nearest to O at 1.00 Å.", "r²SCAN": 3210.0, "HSE06": 3299.0, "PBEsol": 2861.0, "RPBE": 3157.0}], "agreement": {"margin": 10.0, "all methods": {"on_each_member's_sign": {"agree": 2, "disagree": 0}, "on_each_pair's_order": {"agree": 1, "disagree": 0}}, "HSE06 against r²SCAN": {"on_each_member's_sign": {"agree": 2, "disagree": 0}, "on_each_pair's_order": {"agree": 1, "disagree": 0}, "mean_difference": 85.0, "mean_absolute_difference_as_percent_of_the_mean_size": 2.5, "mean_absolute_difference_in_changes_between_members_as_percent_of_their_mean_size": 1.7}, "PBEsol against r²SCAN": {"on_each_member's_sign": {"agree": 2, "disagree": 0}, "on_each_pair's_order": {"agree": 1, "disagree": 0}, "mean_difference": -256.0, "mean_absolute_difference_as_percent_of_the_mean_size": 7.4, "mean_absolute_difference_in_changes_between_members_as_percent_of_their_mean_size": 39.5}, "RPBE against r²SCAN": {"on_each_member's_sign": {"agree": 2, "disagree": 0}, "on_each_pair's_order": {"agree": 1, "disagree": 0}, "mean_difference": -69.0, "mean_absolute_difference_as_percent_of_the_mean_size": 2.0, "mean_absolute_difference_in_changes_between_members_as_percent_of_their_mean_size": 6.8}}}]}